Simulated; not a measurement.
{"formula": "Ba3InP3", "space_group": "Cmce", "property": "Bader charges", "method": {"name": "r²SCAN+rVV10, with Bader's analysis of the density", "program": "our DFT code", "known_error": "In our tests on over 100 crystals, our DFT code's and VASP's mean charges of an element differed by 0.01 e in the median, and by about 0.3 e at most, in perchlorates, where our DFT code's match a calculation with all the electrons."}, "notes": ["Sites are numbered by element in the order of the structure's list, and are given only where an element's atoms differ by 0.05 e or more.", "A Bader charge is not an oxidation state: in a salt it's usually smaller, and in an alloy it also counts how the atoms share the space.", "Our own script averages the atoms' charges, and gives any maximum of the density on a bond between two like atoms of a non-metal or metalloid to those atoms."], "caution": "The crystal's structure or ground state is in some doubt; see the notes after the results.", "structure": {"cell": {"a": 19.836, "b": 6.886, "c": 13.158}, "sites": [["Ba", "8f", 0, 0.1681, 0.152], ["Ba", "16g", 0.1771, 0.1801, 0.8686], ["In", "8d", 0.4136, 0, 0], ["P", "8f", 0, 0.2128, 0.3998], ["P", "16g", 0.1593, 0.2054, 0.6215]], "relaxed_in": "r²SCAN+rVV10", "starting_structure": "a guess, made by putting other elements into another crystal's structure, and relaxing or resizing it with learned potentials"}, "values": {"mean_charges_e": {"Ba": 1.34, "In": 0.71, "P": -1.58}, "charges_of_unlike_sites_e": {"P1": -1.47, "P2": -1.64}, "mean_basin_volumes_Å3": {"Ba": 29.6, "In": 19.1, "P": 38.9}}, "ground_state": {"method": "r²SCAN+rVV10", "program": "our DFT code", "energy_above_hull_meV_per_atom": 27, "magnetic_order": "none"}, "notes_on_the_results": {"notes": ["The remaining notes are on the crystal's structure and ground state.", "The crystal lies 27 meV per atom above another structure of this formula, one built by analogy with a form of Ba₃InAs₃, in space group Pnma.", "At its size, the gap in r²SCAN+rVV10 is typically 20 to 40% too narrow, by our tests, and can be under half the real one."]}, "run_times": {"this_property": ["Our DFT code, r²SCAN+rVV10 single point with Bader charges (28 atoms, 48 k-points): 17 s on 16 vCPUs (AMD EPYC)."]}}